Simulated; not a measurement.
{"formula": "BaNiAl9", "space_group": "P6_3/mmc", "property": "orbital make-up of the electronic states", "method": {"name": "r²SCAN, with Löwdin's projections of the states", "program": "our DFT code", "known_error": "In our tests on 61 crystals, our DFT code and VASP agreed within 0.05 eV on a centre and 1 point on a share nine times in ten, but another choice of orbitals often changes a share by 10 to 60% of itself, and typically moves a centre by 0.1 eV, or by 0.3 for an early metal's d and 0.7 for a metal's p."}, "notes": ["Our DFT code projects the states on free atoms' orbitals, made orthogonal by Löwdin's method, and our own script averages over energy, so counts and shares are approximate.", "A shell's centre is the mean energy of the middle 80% of its filled states, over all its element's atoms, and its marks are the means around their 10% and 90% points. Its count includes its share of the bonds, so a formally empty shell has one too.", "Energies are from the Fermi level, and states are counted down to −12 eV, or −17 for Ba 5p and Al 3p. A shell may have gaps between its marks, so its centre is a mean and needn't be a level. Weight in a distant band can pull a mark far out, and the centre too.", "Densities of states are of both spins, and are converged to about 5%, except beside narrow peaks and in dips. Those at the Fermi level are averaged over about 0.1 eV, so beside a steep edge they take in its tail.", "The rest of the states lies in shells that aren't named, such as most elements' outer s, or in no orbital, as between the atoms. Most metals' empty p shells aren't projected on, so their neighbours' counts and shares take in part of that weight.", "The empty d shell of Ba is projected on for the shares, and not for the counts.", "The d shell of Ba is wide enough to take in part of the neighbours' states, so its weight at the Fermi level can be too high.", "These states are calculated without spin–orbit coupling, which would split Ba 5p."], "values": {"filled_shells": {"Ba 5p": {"electrons_per_atom": 5.9, "centre_eV": -13.78, "lower_mark_eV": -14.0, "upper_mark_eV": -12.0}, "Ni 3d": {"electrons_per_atom": 8.9, "centre_eV": -3.04, "lower_mark_eV": -4.3, "upper_mark_eV": -1.9}, "Al 3p": {"electrons_per_atom": 2.2, "centre_eV": -3.81, "lower_mark_eV": -8.4, "upper_mark_eV": -0.9}}, "states_at_the_fermi_level_per_eV_per_atom": 0.32, "mean_states_per_eV_per_atom_in_ranges_from_the_fermi_level": {"−1.5 to 0 eV": 0.33, "−0.3 to 0 eV": 0.31, "0 to 0.3 eV": 0.31, "0 to 1.5 eV": 0.39}, "shares_at_the_fermi_level_percent": {"Al 3p": 53, "Ba 5d": 12, "Ni 3d": 7, "the rest": 28}, "states_at_the_fermi_level_per_eV_per_atom_of_its_element": {"Ba 5d": 0.42, "Ni 3d": 0.26, "Al 3p": 0.2}}, "structure": {"cell": {"a": 7.616, "c": 8.088}, "sites": [["Ba", "2b", 0, 0, 0.25], ["Ni", "2c", "1/3", "2/3", 0.25], ["Al", "6h", 0.5206, 0.0412, 0.25], ["Al", "12k", 0.2123, 0.4246, 0.0125]], "relaxed_in": "r²SCAN", "starting_structure": "a guess, made by putting other elements into another crystal's structure, and relaxing or resizing it with learned potentials"}, "ground_state": {"method": "r²SCAN", "program": "our DFT code", "energy_above_hull_meV_per_atom": 16, "magnetic_order": "none"}, "notes_on_the_results": {"notes": ["Within 1.5 eV of the Fermi level the density of states, per eV and atom and averaged over about 0.1 eV, is highest (0.54) at +0.75 eV. Within 1.5 eV of the Fermi level it is lowest (0.26) at +1.15 eV."]}, "run_times": {"this_property": ["Our DFT code, r²SCAN single point with density of states, 2 runs (22 atoms, 180 k-points, 800-point k-mesh for the density of states): 23 s each on 16 vCPUs (AMD EPYC).", "Of these, the runs added for the analysis of the shells (methods run: r²SCAN) used 6.1 vCPU-minutes.", "Of these, the runs added for the analysis of the Fermi level (methods run: r²SCAN) used 6.1 vCPU-minutes.", "A calculation may also rest on runs that weren't added for it."]}}